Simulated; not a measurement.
{"material": "F-43m VFeSb(110) on Pca2₁ ZrO₂(110)", "family": "junctions of semiconductors and insulators", "design": {"substrate": "ZrO2 Pca2_1", "film": "VFeSb", "fit": 1}, "method": "One abrupt interface between two stoichiometric slabs in vacuum, at 0 K, with the film strained to the substrate. Indices are on the axes of each space group's standard setting. Each crystal was relaxed beforehand in r²SCAN+rVV10 in VASP. The learned potential PET-MAD ranked its faces and endings, and with D3 chose the arrangement, and but for magnetic metals and some other magnets set the film's thinning and inner displacements and each slab's far face, which DFT holds as they are. r²SCAN+rVV10 in our DFT code (PAW, 480 eV, dipole correction) relaxed up to 6 Å on each side of the interface, and the same atoms of each slab alone, for up to three pairs of endings. The values are those of the pair with the highest work of separation less the cost of its two cuts, which is the potential's less what the bare slabs gain in DFT. Band edges are those of the unstrained bulk crystals in HSE06, plus any spin–orbit shift from r²SCAN in VASP, lined up by the atoms' potentials in each slab's middle, and followed to the interface along any field there.", "check_against_measurements": {"summary": "The valence offsets were compared with published measurements on 103 pairs, whatever face was measured, and the conduction offsets on 40, many of them derived from measured gaps. They were 0.91 and 0.93 eV off (root mean square). Half of the valence offsets were within 0.38 eV, but 19 missed by over 1 eV, and the worst by 3.9 eV. Sorted afterwards, those with a face that is said to be made neutral by a partly filled plane, or with a warning of a field, did no better than predicting no change, and those with a gap of over 6 eV were about 1.2 eV off. The work and the dipole are unchecked. About a fifth of the library was added after this comparison: most of its magnets, ordered alloys and semimetals, every crystal of over 24 atoms, and those with Pr, Nd or a noble gas.", "properties": {"valence offset": {"bar": "missed, with a mean error in a change of 0.92 eV, against a bar of 0.35 and 1.76 for predicting no change", "least_change_taken_as_resolved": "0.95 eV"}, "conduction offset": {"bar": "missed, with a mean error in a change of 0.70 eV, against a bar of 0.35 and 1.42 for predicting no change", "least_change_taken_as_resolved": "0.95 eV"}}}, "known_limit": "Our DFT code often warns that a k-mesh, which is shifted off Γ, lacks the crystal's symmetry. For 107 bulk crystals with that warning, the HSE06 gaps were within 0.1 eV of VASP's. Its effect on the slabs is untested.", "warnings": ["Nothing tests how far the two crystals would react in time, or whether this interface could be grown. Other faces, endings or oxygen contents can give very different values."], "caution": "Some of these results are doubtful; see the notes after them.", "substrate": {"formula": "ZrO2", "space_group": "Pca2_1", "lattice_lengths_A": [5.272, 5.064, 5.085], "face": "(110)", "cells_in_the_ending": 1, "outer_planes_before_relaxing": "ZrO₃, Zr at 0.4 Å, O at 0.9 Å, O at 1.3 Å", "on_the_relaxed_bare_face": "each element's outermost atom lies at a depth of 0.0 Å for O and 0.4 Å for Zr", "hse06_gap_eV": 5.5, "r2scan_rvv10_gap_without_spin_orbit_coupling_eV": 4.39, "spin_orbit_coupling_included": true, "bare_ionisation_energy_eV": 6.95, "bare_electron_affinity_eV": 1.45}, "film": {"formula": "VFeSb", "space_group": "F-43m", "lattice_lengths_A": [5.738, 5.738, 5.738], "face": "(110)", "cells_in_the_ending": 1, "outer_planes_before_relaxing": "VFeSb, VFeSb at 2.0 Å", "on_the_relaxed_bare_face": "each element's outermost atom lies at a depth of 0.0 Å for Sb, 0.4 Å for V and 0.5 Å for Fe", "note": "The lattice lengths are the unstrained crystal's, and the bare levels the strained film's.", "hse06_gap_eV": 1.44, "r2scan_rvv10_gap_without_spin_orbit_coupling_eV": 0.6, "spin_orbit_coupling_included": true, "bare_ionisation_energy_eV": 4.91, "bare_electron_affinity_eV": 3.47}, "fit": "3 cells of VFeSb(110) on 2 of ZrO₂(110), with [1-1-2] along [1-10], in 74.3 Å² and 219 atoms; the film is strained by +4.0% and +2.3% in the plane and −3.1% along its normal", "values": {"valence_offset_eV": 3.38, "conduction_offset_eV": -0.68, "work_of_separation_J_per_m2": 1.71, "shortest_distance_across_A": 1.73, "interface_dipole_eV": 1.34, "alignment": "straddling (type I), with the lower conduction edge in VFeSb and the higher valence edge in VFeSb"}, "standard_errors": {}, "definitions": {"valence_offset_eV": "The film's valence edge less the substrate's.", "conduction_offset_eV": "The film's conduction edge less the substrate's.", "work_of_separation_J_per_m2": "The energy to part the interface into two relaxed slabs, with the film still strained.", "shortest_distance_across_A": "The shortest distance between an atom of the substrate and one of the film.", "interface_dipole_eV": "How far joining raises the film's levels against the substrate's, from where a common vacuum level puts them."}, "search": ["the learned potential PET-MAD, with D3's dispersion, relaxed 64 placings of 2 pairs of endings, and has a work of separation of 1.82 J/m² for this one", "ZrO₂ ends, before relaxing and in one cell of its face, in ZrO₃, Zr at 0.4 Å, O at 0.9 Å, O at 1.3 Å", "VFeSb ends, before relaxing and in one cell of its face, in VFeSb, VFeSb at 2.0 Å"], "other_endings": ["in the same DFT with ZrO₂ ending in O, Zr₂O at 0.6 Å, O₂ at 0.9 Å, ZrO₃ at 2.4 Å, which ranks 0.16 J/m² behind: valence offset +3.21 eV, conduction offset −0.84 eV, dipole +1.07 eV and work of separation 1.71 J/m², with a bare ionisation energy of 7.05 eV for ZrO₂ and V–O nearest across (its joined cell's furthest atom, of O, moved 1.88 Å; less sure, for next to no gap in the joined cell, states deep in a bare slab's gap, a rearranged joined cell and the start of a reaction or of mixing)"], "bonding": "shortest distance across 1.73 Å (V–O, the film's atom first); contacts within 1.17 times their covalent radii and 0.7 Å of both atoms' shortest: V–O 4.0 per nm² at 1.73–1.94 Å, Fe–O 1.3 per nm² at 2.13 Å, Sb–O 1.3 per nm² at 2.23 Å, Fe–Zr 1.3 per nm² at 2.62 Å, Sb–Zr 2.7 per nm² at 2.83–3.11 Å", "structure": {"cell_A": [[0.0, 7.31, 0.0], [-10.171, 0.0, 0.0], [0.0, 0.0, 53.76]], "symbols": "O O O Zr Zr O O Zr Zr O O O O O O Zr Zr O O Zr Zr O O O O O O Zr Zr O O Zr Zr O O O O O O Zr Zr O O Zr Zr O O O O O O Zr Zr O O Zr Zr O O O O O O Zr Zr O O Zr Zr O O O O O O Zr Zr O O Zr Zr O O O O O O Zr Zr O O Zr Zr O O O O O O Zr Zr O O Zr Zr O O O O O O Zr Zr O O Zr Zr O O O V Fe Sb V Fe Sb V Fe Sb V Fe Sb V Fe Sb V Fe Sb V Fe Sb V Fe Sb V Fe Sb V Fe Sb V Fe Sb V Fe Sb V Fe Sb V Fe Sb V Fe Sb V Fe Sb V Fe Sb V Fe Sb V Fe Sb V Fe Sb V Fe Sb V Fe Sb V Fe Sb V Fe Sb V Fe Sb V Fe Sb V Fe Sb V Fe Sb V Fe Sb V Fe Sb V Fe Sb V Fe Sb V Fe Sb", "substrate_atoms": 120, "positions_from_the_learned_potential_A": [[-3.87, 3.36, 7.46], [-1.64, 0.46, 7.49], [-1.23, 3.26, 7.67], [-5.05, 4.95, 7.91], [-5.15, 1.58, 7.94], [-4.23, 6.87, 8.0], [-1.77, 5.37, 8.82], [-2.53, 3.38, 9.24], [-2.52, 7.21, 9.26], [-3.81, 1.69, 9.57], [-4.31, 4.56, 9.68], [-1.24, 1.62, 9.69], [-3.82, 6.86, 11.06], [-1.82, 3.97, 11.11], [-1.27, 6.76, 11.22], [-5.06, 1.26, 11.38], [-5.1, 5.09, 11.52], [-4.37, 3.1, 11.98], [-1.83, 1.59, 12.43], [-2.53, 6.93, 12.94], [-2.53, 3.4, 13.06], [-3.81, 5.25, 13.19], [-4.38, 0.7, 13.29], [-1.27, 5.11, 13.32], [-3.81, 3.08, 14.74], [-1.83, 0.18, 14.77], [-1.27, 2.94, 14.86], [-5.08, 4.8, 14.99], [-5.08, 1.26, 15.11], [-4.38, 6.6, 15.63], [-1.83, 5.1, 16.08], [-2.53, 3.13, 16.59], [-2.53, 6.9, 16.72], [-3.81, 1.45, 16.84], [-4.38, 4.2, 16.94], [-1.27, 1.31, 16.97], [-3.81, 6.58, 18.39], [-1.83, 3.69, 18.42], [-1.27, 6.45, 18.52], [-5.08, 0.99, 18.64], [-5.08, 4.77, 18.77], [-4.38, 2.8, 19.28], [-1.8, 1.31, 19.75], [-2.53, 6.65, 20.22], [-2.56, 3.1, 20.33], [-3.84, 4.98, 20.5], [-4.25, 0.54, 20.7], [-1.29, 4.81, 20.59], [-3.8, 3.04, 22.41], [-1.74, 7.12, 22.05], [-1.31, 2.64, 22.09], [-5.22, 4.58, 22.22], [-5.01, 0.99, 22.54], [-4.3, 6.21, 23.02], [-1.62, 4.77, 23.38], [-2.37, 2.88, 23.96], [-2.5, 6.62, 23.95], [-3.7, 1.13, 24.17], [-3.09, 4.86, 25.2], [-1.21, 1.16, 24.16], [-8.96, 3.36, 7.46], [-6.73, 0.46, 7.49], [-6.32, 3.26, 7.67], [-10.13, 4.95, 7.91], [-0.07, 1.58, 7.94], [-9.32, 6.87, 8.0], [-6.86, 5.37, 8.82], [-7.62, 3.38, 9.24], [-7.6, 7.21, 9.26], [-8.89, 1.69, 9.57], [-9.4, 4.56, 9.68], [-6.33, 1.62, 9.69], [-8.91, 6.86, 11.06], [-6.91, 3.97, 11.11], [-6.36, 6.76, 11.22], [-10.14, 1.26, 11.38], [-0.02, 5.09, 11.52], [-9.46, 3.1, 11.98], [-6.92, 1.59, 12.43], [-7.62, 6.93, 12.94], [-7.62, 3.4, 13.06], [-8.9, 5.25, 13.19], [-9.46, 0.7, 13.29], [-6.36, 5.11, 13.32], [-8.9, 3.08, 14.74], [-6.92, 0.18, 14.77], [-6.36, 2.94, 14.86], [-10.16, 4.8, 14.99], [-10.16, 1.26, 15.11], [-9.46, 6.6, 15.63], [-6.92, 5.1, 16.08], [-7.62, 3.13, 16.59], [-7.62, 6.9, 16.72], [-8.9, 1.45, 16.84], [-9.46, 4.2, 16.94], [-6.36, 1.31, 16.97], [-8.9, 6.58, 18.39], [-6.92, 3.69, 18.42], [-6.36, 6.45, 18.52], [-10.16, 0.99, 18.64], [-10.16, 4.77, 18.77], [-9.46, 2.8, 19.28], [-6.88, 1.28, 19.75], [-7.62, 6.63, 20.19], [-7.65, 3.05, 20.35], [-8.9, 4.97, 20.45], [-9.36, 0.45, 20.61], [-6.39, 4.78, 20.59], [-8.9, 2.89, 22.09], [-6.68, 7.05, 22.02], [-6.31, 2.59, 22.18], [-0.02, 4.49, 22.18], [-10.16, 1.01, 22.4], [-9.41, 6.2, 22.91], [-6.88, 4.72, 23.46], [-7.61, 2.76, 24.02], [-7.65, 6.65, 23.8], [-8.76, 1.06, 23.85], [-9.59, 3.45, 24.63], [-6.34, 0.95, 24.38], [-2.73, 5.77, 45.89], [-3.6, 0.91, 45.88], [-4.42, 3.35, 46.3], [-2.82, 2.01, 44.24], [-3.59, 4.56, 44.18], [-1.11, 4.44, 44.05], [-2.8, 5.68, 42.12], [-3.64, 0.86, 42.1], [-4.5, 3.24, 42.21], [-2.82, 2.0, 40.2], [-3.65, 4.5, 40.2], [-1.13, 4.43, 40.2], [-2.82, 5.65, 38.23], [-3.65, 0.84, 38.23], [-4.52, 3.21, 38.23], [-2.82, 2.0, 36.27], [-3.65, 4.5, 36.27], [-1.13, 4.43, 36.27], [-2.82, 5.65, 34.3], [-3.65, 0.84, 34.3], [-4.52, 3.21, 34.3], [-2.82, 2.0, 32.33], [-3.65, 4.5, 32.33], [-1.13, 4.43, 32.33], [-2.82, 5.68, 30.37], [-3.62, 0.85, 30.35], [-4.51, 3.21, 30.37], [-2.79, 2.01, 28.38], [-3.65, 4.55, 28.43], [-1.11, 4.39, 28.45], [-2.73, 5.74, 26.67], [-3.69, 0.85, 26.25], [-4.63, 3.18, 26.56], [-9.51, 3.34, 45.89], [-0.21, 5.78, 45.88], [-1.03, 0.91, 46.3], [-9.6, 6.88, 44.24], [-0.2, 2.13, 44.18], [-7.89, 2.0, 44.05], [-9.58, 3.25, 42.12], [-0.25, 5.74, 42.1], [-1.11, 0.81, 42.21], [-9.6, 6.87, 40.2], [-0.26, 2.06, 40.2], [-7.91, 1.99, 40.2], [-9.6, 3.21, 38.23], [-0.26, 5.72, 38.23], [-1.13, 0.77, 38.23], [-9.6, 6.87, 36.27], [-0.26, 2.06, 36.27], [-7.91, 1.99, 36.27], [-9.6, 3.21, 34.3], [-0.26, 5.72, 34.3], [-1.13, 0.77, 34.3], [-9.6, 6.87, 32.33], [-0.26, 2.06, 32.33], [-7.91, 1.99, 32.33], [-9.61, 3.21, 30.38], [-0.27, 5.71, 30.41], [-1.12, 0.78, 30.36], [-9.59, 6.85, 28.4], [-0.3, 2.04, 28.37], [-7.96, 1.95, 28.46], [-9.35, 3.51, 26.39], [-0.14, 5.79, 26.67], [-1.13, 0.73, 26.48], [-6.12, 0.9, 45.89], [-6.99, 3.34, 45.88], [-7.81, 5.78, 46.3], [-6.21, 4.44, 44.24], [-6.98, 7.0, 44.18], [-4.5, 6.88, 44.05], [-6.19, 0.81, 42.12], [-7.03, 3.3, 42.1], [-7.89, 5.68, 42.21], [-6.21, 4.43, 40.2], [-7.04, 6.93, 40.2], [-4.52, 6.86, 40.2], [-6.21, 0.78, 38.23], [-7.04, 3.28, 38.23], [-7.91, 5.65, 38.23], [-6.21, 4.43, 36.27], [-7.04, 6.93, 36.27], [-4.52, 6.86, 36.27], [-6.21, 0.78, 34.3], [-7.04, 3.28, 34.3], [-7.91, 5.65, 34.3], [-6.21, 4.43, 32.33], [-7.04, 6.93, 32.33], [-4.52, 6.86, 32.33], [-6.21, 0.77, 30.37], [-7.04, 3.29, 30.39], [-7.93, 5.64, 30.4], [-6.19, 4.5, 28.49], [-7.0, 6.96, 28.5], [-4.54, 6.96, 28.33], [-6.2, 1.0, 26.32], [-7.1, 3.2, 26.56], [-7.73, 5.73, 26.49]], "relaxed_positions_A": [[-3.87, 3.36, 7.46], [-1.64, 0.46, 7.49], [-1.23, 3.26, 7.67], [-5.05, 4.95, 7.91], [-5.15, 1.58, 7.94], [-4.23, 6.87, 8.0], [-1.77, 5.37, 8.82], [-2.53, 3.38, 9.24], [-2.52, 7.21, 9.26], [-3.81, 1.69, 9.57], [-4.31, 4.56, 9.68], [-1.24, 1.62, 9.69], [-3.82, 6.86, 11.06], [-1.82, 3.97, 11.11], [-1.27, 6.76, 11.22], [-5.06, 1.26, 11.38], [-5.1, 5.09, 11.52], [-4.37, 3.1, 11.98], [-1.83, 1.59, 12.43], [-2.53, 6.93, 12.94], [-2.53, 3.4, 13.06], [-3.81, 5.25, 13.19], [-4.38, 0.7, 13.29], [-1.27, 5.11, 13.32], [-3.81, 3.08, 14.74], [-1.83, 0.18, 14.77], [-1.27, 2.94, 14.86], [-5.08, 4.8, 14.99], [-5.08, 1.26, 15.11], [-4.38, 6.6, 15.63], [-1.83, 5.1, 16.08], [-2.53, 3.13, 16.59], [-2.53, 6.9, 16.72], [-3.81, 1.45, 16.84], [-4.38, 4.2, 16.94], [-1.27, 1.31, 16.97], [-3.81, 6.58, 18.39], [-1.83, 3.69, 18.42], [-1.27, 6.45, 18.52], [-5.08, 0.99, 18.64], [-5.08, 4.77, 18.77], [-4.38, 2.8, 19.28], [-1.83, 1.31, 19.71], [-2.53, 6.66, 20.24], [-2.55, 3.11, 20.39], [-3.83, 4.97, 20.49], [-4.29, 0.49, 20.67], [-1.26, 4.81, 20.56], [-3.81, 2.97, 22.32], [-1.79, 7.17, 22.05], [-1.29, 2.61, 22.06], [-5.21, 4.54, 22.25], [-5.02, 0.99, 22.55], [-4.35, 6.19, 23.08], [-1.82, 4.75, 23.15], [-2.45, 2.91, 24.02], [-2.53, 6.6, 23.95], [-3.7, 1.12, 24.15], [-2.5, 4.94, 25.32], [-1.21, 1.18, 24.21], [-8.96, 3.36, 7.46], [-6.73, 0.46, 7.49], [-6.32, 3.26, 7.67], [-10.13, 4.95, 7.91], [-0.07, 1.58, 7.94], [-9.32, 6.87, 8.0], [-6.86, 5.37, 8.82], [-7.62, 3.38, 9.24], [-7.6, 7.21, 9.26], [-8.89, 1.69, 9.57], [-9.4, 4.56, 9.68], [-6.33, 1.62, 9.69], [-8.91, 6.86, 11.06], [-6.91, 3.97, 11.11], [-6.36, 6.76, 11.22], [-10.14, 1.26, 11.38], [-0.02, 5.09, 11.52], [-9.46, 3.1, 11.98], [-6.92, 1.59, 12.43], [-7.62, 6.93, 12.94], [-7.62, 3.4, 13.06], [-8.9, 5.25, 13.19], [-9.46, 0.7, 13.29], [-6.36, 5.11, 13.32], [-8.9, 3.08, 14.74], [-6.92, 0.18, 14.77], [-6.36, 2.94, 14.86], [-10.16, 4.8, 14.99], [-10.16, 1.26, 15.11], [-9.46, 6.6, 15.63], [-6.92, 5.1, 16.08], [-7.62, 3.13, 16.59], [-7.62, 6.9, 16.72], [-8.9, 1.45, 16.84], [-9.46, 4.2, 16.94], [-6.36, 1.31, 16.97], [-8.9, 6.58, 18.39], [-6.92, 3.69, 18.42], [-6.36, 6.45, 18.52], [-10.16, 0.99, 18.64], [-10.16, 4.77, 18.77], [-9.46, 2.8, 19.28], [-6.91, 1.29, 19.71], [-7.63, 6.64, 20.21], [-7.65, 3.06, 20.38], [-8.89, 4.97, 20.46], [-9.39, 0.43, 20.6], [-6.37, 4.78, 20.6], [-8.9, 2.87, 22.06], [-6.71, 7.07, 22.01], [-6.32, 2.58, 22.15], [-0.04, 4.48, 22.23], [-10.18, 1.01, 22.42], [-9.49, 6.21, 22.94], [-6.92, 4.73, 23.4], [-7.62, 2.78, 24.0], [-7.67, 6.66, 23.8], [-8.76, 1.08, 23.85], [-9.61, 3.55, 24.57], [-6.34, 0.95, 24.37], [-2.72, 5.79, 45.88], [-3.59, 0.92, 45.87], [-4.41, 3.36, 46.29], [-2.81, 2.03, 44.23], [-3.58, 4.58, 44.16], [-1.1, 4.46, 44.03], [-2.78, 5.7, 42.11], [-3.62, 0.88, 42.08], [-4.49, 3.26, 42.2], [-2.81, 2.01, 40.19], [-3.64, 4.52, 40.19], [-1.12, 4.45, 40.19], [-2.81, 5.67, 38.22], [-3.64, 0.86, 38.22], [-4.51, 3.23, 38.22], [-2.81, 2.01, 36.25], [-3.64, 4.52, 36.25], [-1.12, 4.45, 36.25], [-2.81, 5.67, 34.29], [-3.64, 0.86, 34.29], [-4.51, 3.23, 34.29], [-2.81, 2.01, 32.32], [-3.64, 4.52, 32.32], [-1.12, 4.45, 32.32], [-2.81, 5.72, 30.34], [-3.61, 0.84, 30.32], [-4.49, 3.22, 30.34], [-2.84, 2.02, 28.25], [-3.65, 4.54, 28.33], [-1.11, 4.37, 28.46], [-2.66, 5.86, 26.77], [-3.65, 0.81, 26.26], [-4.61, 3.28, 26.24], [-9.5, 3.35, 45.88], [-0.2, 5.8, 45.87], [-1.02, 0.93, 46.29], [-9.59, 6.9, 44.23], [-0.19, 2.14, 44.16], [-7.88, 2.02, 44.03], [-9.56, 3.27, 42.11], [-0.23, 5.76, 42.08], [-1.1, 0.82, 42.2], [-9.59, 6.89, 40.19], [-0.25, 2.08, 40.19], [-7.9, 2.01, 40.19], [-9.59, 3.23, 38.22], [-0.25, 5.73, 38.22], [-1.12, 0.79, 38.22], [-9.59, 6.89, 36.25], [-0.25, 2.08, 36.25], [-7.9, 2.01, 36.25], [-9.59, 3.23, 34.29], [-0.25, 5.73, 34.29], [-1.12, 0.79, 34.29], [-9.59, 6.89, 32.32], [-0.25, 2.08, 32.32], [-7.9, 2.01, 32.32], [-9.58, 3.24, 30.38], [-0.25, 5.72, 30.39], [-1.1, 0.81, 30.32], [-9.56, 6.84, 28.38], [-0.3, 2.06, 28.3], [-7.96, 1.97, 28.44], [-9.33, 3.54, 26.36], [-0.07, 5.82, 26.73], [-1.05, 0.77, 26.4], [-6.11, 0.92, 45.88], [-6.98, 3.36, 45.87], [-7.8, 5.8, 46.29], [-6.2, 4.46, 44.23], [-6.97, 7.02, 44.16], [-4.49, 6.89, 44.03], [-6.17, 0.83, 42.11], [-7.02, 3.32, 42.08], [-7.88, 5.7, 42.2], [-6.2, 4.45, 40.19], [-7.03, 6.95, 40.19], [-4.51, 6.88, 40.19], [-6.2, 0.8, 38.22], [-7.03, 3.3, 38.22], [-7.9, 5.66, 38.22], [-6.2, 4.45, 36.25], [-7.03, 6.95, 36.25], [-4.51, 6.88, 36.25], [-6.2, 0.8, 34.29], [-7.03, 3.3, 34.29], [-7.9, 5.66, 34.29], [-6.2, 4.45, 32.32], [-7.03, 6.95, 32.32], [-4.51, 6.88, 32.32], [-6.21, 0.81, 30.36], [-7.02, 3.3, 30.37], [-7.9, 5.66, 30.38], [-6.17, 4.45, 28.42], [-7.01, 6.98, 28.48], [-4.57, 6.96, 28.34], [-6.21, 1.0, 26.3], [-7.13, 3.23, 26.54], [-7.67, 5.75, 26.49]], "largest_force_eV_per_A": 0.052}, "notes_on_the_results": {"warnings": ["Alone, the slab of VFeSb has states deep in its gap, as a face that isn't fully reconstructed does. Its bare levels, the dipole and the work may therefore be far from a real surface's, and so may the line-up where the crystals hardly bond.", "The joined cell has rearranged, moving an atom of O in ZrO₂ by 2.4 Å, and another search could end elsewhere."]}, "run_times": ["structure search with the learned potential PET-MAD and D3 (219 atoms): 466 s on 16 vCPUs (Intel Xeon).", "r²SCAN+rVV10 potentials and edges of a bulk crystal in our DFT code, 2 runs (3 to 12 atoms): 7 to 8 s each on 16 vCPUs (Intel Xeon).", "HSE06 band edges of a bulk crystal in our DFT code, 2 runs (3 to 12 atoms): 8 to 13 s each on 16 vCPUs (AMD EPYC).", "r²SCAN+rVV10 relaxation of a slab in our DFT code, 5 runs (99 to 219 atoms): 78 to 1,367 s each on 16 vCPUs (AMD EPYC, Intel Xeon).", "r²SCAN+rVV10 single point of a slab in our DFT code, 5 runs (99 to 219 atoms): 73 to 630 s each on 16 vCPUs (AMD EPYC, Intel Xeon)."]}